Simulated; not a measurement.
{"material": "Fm-3m SrF₂(111) on Fm-3m Rb₂Te(111)", "family": "junctions of semiconductors and insulators", "design": {"substrate": "Rb2Te", "film": "SrF2", "fit": 1}, "method": "One abrupt interface between two stoichiometric slabs in vacuum, at 0 K, with the film strained to the substrate. Indices are on the axes of each space group's standard setting. Each crystal was relaxed beforehand in r²SCAN+rVV10 in VASP. The learned potential PET-MAD ranked its faces and endings, and with D3 chose the arrangement, and but for magnetic metals and some other magnets set the film's thinning and inner displacements and each slab's far face, which DFT holds as they are. r²SCAN+rVV10 in our DFT code (PAW, 480 eV, dipole correction) relaxed up to 6 Å on each side of the interface, and the same atoms of each slab alone, for up to three pairs of endings. The values are those of the pair with the highest work of separation less the cost of its two cuts, which is the potential's less what the bare slabs gain in DFT. Band edges are those of the unstrained bulk crystals in HSE06, plus any spin–orbit shift from r²SCAN in VASP, lined up by the atoms' potentials in each slab's middle, and followed to the interface along any field there.", "check_against_measurements": {"summary": "The valence offsets were compared with published measurements on 103 pairs, whatever face was measured, and the conduction offsets on 40, many of them derived from measured gaps. They were 0.91 and 0.93 eV off (root mean square). Half of the valence offsets were within 0.38 eV, but 19 missed by over 1 eV, and the worst by 3.9 eV. Sorted afterwards, those with a face that is said to be made neutral by a partly filled plane, or with a warning of a field, did no better than predicting no change, and those with a gap of over 6 eV were about 1.2 eV off. The work and the dipole are unchecked. About a fifth of the library was added after this comparison: most of its magnets, ordered alloys and semimetals, every crystal of over 24 atoms, and those with Pr, Nd or a noble gas.", "properties": {"valence offset": {"bar": "missed, with a mean error in a change of 0.92 eV, against a bar of 0.35 and 1.76 for predicting no change", "least_change_taken_as_resolved": "0.95 eV"}, "conduction offset": {"bar": "missed, with a mean error in a change of 0.70 eV, against a bar of 0.35 and 1.42 for predicting no change", "least_change_taken_as_resolved": "0.95 eV"}}}, "known_limit": "Our DFT code often warns that a k-mesh, which is shifted off Γ, lacks the crystal's symmetry. For 107 bulk crystals with that warning, the HSE06 gaps were within 0.1 eV of VASP's. Its effect on the slabs is untested.", "warnings": ["Nothing tests how far the two crystals would react in time, or whether this interface could be grown. Other faces, endings or oxygen contents can give very different values."], "substrate": {"formula": "Rb2Te", "space_group": "Fm-3m", "lattice_lengths_A": [8.488, 8.488, 8.488], "face": "(111)", "cells_in_the_ending": 1, "outer_planes_before_relaxing": "Rb, Te at 1.2 Å, Rb at 2.5 Å", "on_the_relaxed_bare_face": "each element's outermost atom lies at a depth of 0.0 Å for Rb and 1.2 Å for Te", "hse06_gap_eV": 2.52, "r2scan_rvv10_gap_without_spin_orbit_coupling_eV": 2.21, "spin_orbit_coupling_included": true, "bare_ionisation_energy_eV": 3.52, "bare_electron_affinity_eV": 0.99}, "film": {"formula": "SrF2", "space_group": "Fm-3m", "lattice_lengths_A": [5.774, 5.774, 5.774], "face": "(111)", "cells_in_the_ending": 1, "outer_planes_before_relaxing": "F, Sr at 0.8 Å, F at 1.7 Å", "on_the_relaxed_bare_face": "each element's outermost atom lies at a depth of 0.0 Å for F and 0.9 Å for Sr", "note": "The lattice lengths are the unstrained crystal's, and the bare levels the strained film's.", "hse06_gap_eV": 9.07, "r2scan_rvv10_gap_without_spin_orbit_coupling_eV": 7.5, "spin_orbit_coupling_included": true, "bare_ionisation_energy_eV": 9.59, "bare_electron_affinity_eV": 0.52}, "fit": "9 cells of SrF₂(111) on 4 of Rb₂Te(111), with [01-1] along [10-1], in 124.8 Å² and 210 atoms; the film is strained by −2.0% and −2.0% in the plane and +1.9% along its normal", "values": {"valence_offset_eV": -5.59, "conduction_offset_eV": 0.96, "work_of_separation_J_per_m2": 0.19, "shortest_distance_across_A": 2.79, "interface_dipole_eV": 0.48, "alignment": "straddling (type I), with the lower conduction edge in Rb₂Te and the higher valence edge in Rb₂Te"}, "standard_errors": {}, "definitions": {"valence_offset_eV": "The film's valence edge less the substrate's.", "conduction_offset_eV": "The film's conduction edge less the substrate's.", "work_of_separation_J_per_m2": "The energy to part the interface into two relaxed slabs, with the film still strained.", "shortest_distance_across_A": "The shortest distance between an atom of the substrate and one of the film.", "interface_dipole_eV": "How far joining raises the film's levels against the substrate's, from where a common vacuum level puts them."}, "search": ["the learned potential PET-MAD, with D3's dispersion, relaxed 32 placings, and has a work of separation of 0.23 J/m² for this one", "Rb₂Te ends, before relaxing and in one cell of its face, in Rb, Te at 1.2 Å, Rb at 2.5 Å", "SrF₂ ends, before relaxing and in one cell of its face, in F, Sr at 0.8 Å, F at 1.7 Å"], "other_endings": [], "bonding": "shortest distance across 2.79 Å (F–Rb, the film's atom first); contacts within 1.17 times their covalent radii and 0.7 Å of both atoms' shortest: F–Rb 4.0 per nm² at 2.79–3.23 Å", "structure": {"cell_A": [[12.005, 0.0, 0.0], [-6.002, 10.396, 0.0], [0.0, 0.0, 51.84]], "symbols": "Rb Te Rb Rb Te Rb Rb Te Rb Rb Te Rb Rb Te Rb Rb Te Rb Rb Te Rb Rb Te Rb Rb Te Rb Rb Te Rb Rb Te Rb Rb Te Rb Rb Te Rb Rb Te Rb Rb Te Rb Rb Te Rb F Sr F F Sr F F Sr F F Sr F F Sr F F Sr F F Sr F F Sr F F Sr F F Sr F F Sr F F Sr F F Sr F F Sr F F Sr F F Sr F F Sr F F Sr F F Sr F F Sr F F Sr F F Sr F F Sr F F Sr F F Sr F F Sr F F Sr F F Sr F F Sr F F Sr F F Sr F F Sr F F Sr F F Sr F F Sr F F Sr F F Sr F F Sr F F Sr F F Sr F F Sr F F Sr F F Sr F F Sr F F Sr F F Sr F F Sr F F Sr F F Sr F F Sr F F Sr F F Sr F F Sr F F Sr F", "substrate_atoms": 48, "positions_from_the_learned_potential_A": [[-0.0, 3.47, 6.8], [-0.0, 0.0, 7.98], [3.01, 1.74, 9.24], [0.0, 0.0, 11.68], [3.0, 1.73, 12.9], [0.0, 3.47, 14.13], [3.0, 1.73, 16.58], [-0.0, 3.47, 17.81], [0.0, 0.0, 19.03], [-0.03, 3.46, 21.5], [11.99, 0.01, 22.6], [3.01, 1.74, 23.72], [-3.0, 8.67, 6.8], [-3.0, 5.2, 7.98], [0.0, 6.94, 9.24], [-3.0, 5.2, 11.68], [-0.0, 6.93, 12.9], [-3.0, 8.66, 14.13], [-0.0, 6.93, 16.58], [-3.0, 8.66, 17.81], [-3.0, 5.2, 19.03], [-2.99, 8.66, 21.47], [9.0, 5.16, 22.6], [-0.03, 6.94, 23.78], [6.0, 3.47, 6.8], [6.0, 0.0, 7.98], [9.01, 1.74, 9.24], [6.0, 0.0, 11.68], [9.0, 1.73, 12.9], [6.0, 3.47, 14.13], [9.0, 1.73, 16.58], [6.0, 3.47, 17.81], [6.0, 0.0, 19.03], [6.0, 3.46, 21.5], [6.02, 0.02, 22.59], [9.01, 1.72, 23.95], [3.0, 8.67, 6.8], [3.0, 5.2, 7.98], [6.01, 6.94, 9.24], [3.0, 5.2, 11.68], [6.0, 6.93, 12.9], [3.0, 8.66, 14.13], [6.0, 6.93, 16.58], [3.0, 8.66, 17.81], [3.0, 5.2, 19.03], [3.0, 8.69, 21.5], [2.98, 5.21, 22.68], [5.99, 6.93, 23.66], [-0.83, 7.54, 45.04], [1.17, 6.38, 44.18], [1.17, 8.69, 43.3], [1.17, 6.38, 41.68], [1.16, 8.69, 40.8], [-0.83, 7.53, 39.93], [1.17, 8.69, 38.27], [-0.83, 7.53, 37.4], [1.17, 6.38, 36.53], [-0.83, 7.53, 34.87], [1.17, 6.38, 34.0], [1.17, 8.69, 33.13], [1.17, 6.38, 31.48], [1.18, 8.7, 30.65], [-0.82, 7.53, 29.8], [1.2, 8.69, 28.11], [-0.86, 7.55, 27.4], [1.07, 6.44, 26.31], [7.17, 0.61, 45.04], [3.17, 9.84, 44.18], [9.17, 1.76, 43.3], [3.17, 9.85, 41.68], [9.17, 1.75, 40.8], [7.17, 0.6, 39.93], [9.17, 1.76, 38.27], [7.17, 0.6, 37.4], [3.17, 9.84, 36.53], [7.17, 0.6, 34.87], [3.17, 9.84, 34.0], [9.17, 1.76, 33.13], [3.17, 9.84, 31.48], [9.17, 1.76, 30.6], [7.17, 0.61, 29.71], [9.17, 1.76, 28.02], [7.14, 0.59, 27.21], [3.15, 9.88, 26.24], [9.17, 4.07, 45.04], [-0.83, 2.91, 44.18], [-0.83, 5.22, 43.3], [-0.83, 2.92, 41.68], [-0.84, 5.22, 40.8], [9.17, 4.07, 39.93], [-0.83, 5.22, 38.27], [9.17, 4.07, 37.4], [-0.83, 2.91, 36.53], [9.17, 4.07, 34.87], [-0.83, 2.91, 34.0], [-0.83, 5.22, 33.13], [-0.83, 2.91, 31.48], [-0.83, 5.21, 30.64], [9.17, 4.07, 29.7], [-0.82, 5.19, 28.1], [9.17, 4.1, 27.18], [-0.86, 2.9, 26.25], [3.17, 7.54, 45.04], [5.17, 6.38, 44.18], [5.17, 8.69, 43.3], [5.17, 6.38, 41.68], [5.17, 8.69, 40.8], [3.17, 7.53, 39.93], [5.17, 8.69, 38.27], [3.17, 7.53, 37.4], [5.17, 6.38, 36.53], [3.17, 7.53, 34.87], [5.17, 6.38, 34.0], [5.17, 8.69, 33.13], [5.17, 6.38, 31.48], [5.15, 8.69, 30.63], [3.17, 7.52, 29.69], [5.14, 8.68, 28.08], [3.16, 7.54, 27.18], [5.25, 6.43, 26.28], [11.17, 0.61, 45.04], [-4.83, 9.84, 44.18], [1.17, 1.76, 43.3], [-4.84, 9.85, 41.68], [1.16, 1.75, 40.8], [11.17, 0.6, 39.93], [1.17, 1.76, 38.27], [11.17, 0.6, 37.4], [-4.84, 9.84, 36.53], [11.17, 0.6, 34.87], [-4.84, 9.84, 34.0], [1.17, 1.76, 33.13], [-4.84, 9.84, 31.48], [1.15, 1.77, 30.64], [11.17, 0.6, 29.69], [1.15, 1.78, 28.09], [11.19, 0.59, 27.17], [-4.76, 9.82, 26.44], [1.17, 4.07, 45.04], [3.17, 2.91, 44.18], [3.17, 5.22, 43.3], [3.17, 2.92, 41.68], [3.17, 5.22, 40.8], [1.17, 4.07, 39.93], [3.17, 5.22, 38.27], [1.17, 4.07, 37.4], [3.17, 2.91, 36.53], [1.17, 4.07, 34.87], [3.17, 2.91, 34.0], [3.17, 5.22, 33.13], [3.17, 2.91, 31.48], [3.17, 5.22, 30.62], [1.18, 4.08, 29.69], [3.17, 5.22, 28.01], [1.16, 4.07, 27.18], [3.17, 2.81, 26.29], [7.17, 7.54, 45.04], [-2.83, 6.38, 44.18], [-2.83, 8.69, 43.3], [-2.83, 6.38, 41.68], [-2.84, 8.69, 40.8], [7.17, 7.53, 39.93], [-2.83, 8.69, 38.27], [7.17, 7.53, 37.4], [-2.83, 6.38, 36.53], [7.17, 7.53, 34.87], [-2.83, 6.38, 34.0], [-2.83, 8.69, 33.13], [-2.83, 6.38, 31.48], [-2.84, 8.69, 30.7], [7.15, 7.52, 29.77], [-2.84, 8.69, 28.23], [7.19, 7.55, 27.35], [-2.81, 6.46, 26.44], [3.17, 0.61, 45.04], [-0.83, 9.84, 44.18], [5.17, 1.76, 43.3], [-0.83, 9.85, 41.68], [5.17, 1.75, 40.8], [3.17, 0.6, 39.93], [5.17, 1.76, 38.27], [3.17, 0.6, 37.4], [-0.83, 9.84, 36.53], [3.17, 0.6, 34.87], [-0.83, 9.84, 34.0], [5.17, 1.76, 33.13], [-0.83, 9.84, 31.48], [5.18, 1.77, 30.64], [3.17, 0.62, 29.78], [5.18, 1.79, 28.1], [3.17, 0.58, 27.37], [-0.9, 9.8, 26.46], [5.17, 4.07, 45.04], [7.17, 2.91, 44.18], [7.17, 5.22, 43.3], [7.17, 2.92, 41.68], [7.17, 5.22, 40.8], [5.17, 4.07, 39.93], [7.17, 5.22, 38.27], [5.17, 4.07, 37.4], [7.17, 2.91, 36.53], [5.17, 4.07, 34.87], [7.17, 2.91, 34.0], [7.17, 5.22, 33.13], [7.17, 2.91, 31.48], [7.17, 5.21, 30.64], [5.16, 4.08, 29.69], [7.15, 5.2, 28.08], [5.17, 4.06, 27.18], [7.2, 2.88, 26.24]], "relaxed_positions_A": [[-0.0, 3.47, 6.8], [-0.0, 0.0, 7.98], [3.01, 1.74, 9.24], [0.0, 0.0, 11.68], [3.0, 1.73, 12.9], [0.0, 3.47, 14.13], [3.0, 1.73, 16.58], [0.0, 3.47, 17.81], [0.0, 0.0, 19.03], [-0.04, 3.45, 21.49], [11.98, 0.02, 22.73], [3.0, 1.75, 23.69], [-3.0, 8.67, 6.8], [-3.0, 5.2, 7.98], [0.0, 6.94, 9.24], [-3.0, 5.2, 11.68], [0.0, 6.93, 12.9], [-3.0, 8.66, 14.13], [0.0, 6.93, 16.58], [-3.0, 8.66, 17.81], [-3.0, 5.2, 19.03], [-2.99, 8.66, 21.49], [9.0, 5.16, 22.73], [-0.01, 6.93, 23.74], [6.0, 3.47, 6.8], [6.0, 0.0, 7.98], [9.01, 1.74, 9.24], [6.0, 0.0, 11.68], [9.0, 1.73, 12.9], [6.0, 3.47, 14.13], [9.0, 1.73, 16.58], [6.0, 3.47, 17.81], [6.0, 0.0, 19.03], [6.02, 3.45, 21.48], [6.03, 0.02, 22.71], [9.0, 1.72, 23.93], [3.0, 8.67, 6.8], [3.0, 5.2, 7.98], [6.01, 6.94, 9.24], [3.0, 5.2, 11.68], [6.0, 6.93, 12.9], [3.0, 8.66, 14.13], [6.0, 6.93, 16.58], [3.0, 8.66, 17.81], [3.0, 5.2, 19.03], [2.99, 8.7, 21.48], [2.98, 5.2, 22.77], [5.98, 6.92, 23.64], [-0.83, 7.54, 45.01], [1.17, 6.38, 44.15], [1.17, 8.69, 43.27], [1.17, 6.38, 41.64], [1.17, 8.69, 40.77], [-0.83, 7.53, 39.89], [1.17, 8.69, 38.24], [-0.83, 7.53, 37.37], [1.17, 6.38, 36.5], [-0.83, 7.53, 34.84], [1.17, 6.38, 33.97], [1.17, 8.69, 33.1], [1.17, 6.38, 31.45], [1.19, 8.69, 30.59], [-0.82, 7.53, 29.77], [1.21, 8.69, 28.09], [-0.85, 7.55, 27.35], [1.07, 6.44, 26.31], [7.17, 0.61, 45.01], [3.17, 9.84, 44.15], [9.17, 1.76, 43.27], [3.17, 9.85, 41.64], [9.17, 1.75, 40.77], [7.17, 0.6, 39.89], [9.17, 1.76, 38.24], [7.17, 0.6, 37.37], [3.17, 9.84, 36.5], [7.17, 0.6, 34.84], [3.17, 9.84, 33.97], [9.17, 1.76, 33.1], [3.17, 9.84, 31.45], [9.17, 1.76, 30.53], [7.17, 0.6, 29.68], [9.18, 1.76, 28.01], [7.14, 0.58, 27.16], [3.15, 9.88, 26.25], [9.17, 4.07, 45.01], [-0.83, 2.91, 44.15], [-0.83, 5.22, 43.27], [-0.83, 2.92, 41.64], [-0.83, 5.22, 40.77], [9.17, 4.07, 39.89], [-0.83, 5.22, 38.24], [9.17, 4.07, 37.37], [-0.83, 2.91, 36.5], [9.17, 4.07, 34.84], [-0.83, 2.91, 33.97], [-0.83, 5.22, 33.1], [-0.83, 2.91, 31.45], [-0.83, 5.2, 30.58], [9.17, 4.07, 29.67], [-0.81, 5.19, 28.08], [9.17, 4.1, 27.12], [-0.86, 2.91, 26.25], [3.17, 7.54, 45.01], [5.17, 6.38, 44.15], [5.17, 8.69, 43.27], [5.17, 6.38, 41.64], [5.17, 8.69, 40.77], [3.17, 7.53, 39.89], [5.17, 8.69, 38.24], [3.17, 7.53, 37.37], [5.17, 6.38, 36.5], [3.17, 7.53, 34.84], [5.17, 6.38, 33.97], [5.17, 8.69, 33.1], [5.17, 6.38, 31.45], [5.16, 8.69, 30.57], [3.17, 7.52, 29.66], [5.13, 8.69, 28.05], [3.16, 7.54, 27.11], [5.25, 6.42, 26.29], [11.17, 0.61, 45.01], [-4.83, 9.84, 44.15], [1.17, 1.76, 43.27], [-4.83, 9.85, 41.64], [1.17, 1.75, 40.77], [11.17, 0.6, 39.89], [1.17, 1.76, 38.24], [11.17, 0.6, 37.37], [-4.83, 9.84, 36.5], [11.17, 0.6, 34.84], [-4.83, 9.84, 33.97], [1.17, 1.76, 33.1], [-4.83, 9.84, 31.45], [1.15, 1.77, 30.57], [11.17, 0.6, 29.67], [1.15, 1.79, 28.06], [11.2, 0.59, 27.1], [-4.76, 9.82, 26.47], [1.17, 4.07, 45.01], [3.17, 2.91, 44.15], [3.17, 5.22, 43.27], [3.17, 2.92, 41.64], [3.17, 5.22, 40.77], [1.17, 4.07, 39.89], [3.17, 5.22, 38.24], [1.17, 4.07, 37.37], [3.17, 2.91, 36.5], [1.17, 4.07, 34.84], [3.17, 2.91, 33.97], [3.17, 5.22, 33.1], [3.17, 2.91, 31.45], [3.17, 5.22, 30.55], [1.18, 4.08, 29.66], [3.17, 5.22, 27.98], [1.16, 4.07, 27.11], [3.17, 2.81, 26.3], [7.17, 7.54, 45.01], [-2.83, 6.38, 44.15], [-2.83, 8.69, 43.27], [-2.83, 6.38, 41.64], [-2.84, 8.69, 40.77], [7.17, 7.53, 39.89], [-2.83, 8.69, 38.24], [7.17, 7.53, 37.37], [-2.83, 6.38, 36.5], [7.17, 7.53, 34.84], [-2.83, 6.38, 33.97], [-2.83, 8.69, 33.1], [-2.83, 6.38, 31.45], [-2.84, 8.69, 30.64], [7.15, 7.52, 29.74], [-2.84, 8.69, 28.21], [7.2, 7.55, 27.3], [-2.81, 6.46, 26.48], [3.17, 0.61, 45.01], [-0.83, 9.84, 44.15], [5.17, 1.76, 43.27], [-0.83, 9.85, 41.64], [5.17, 1.75, 40.77], [3.17, 0.6, 39.89], [5.17, 1.76, 38.24], [3.17, 0.6, 37.37], [-0.83, 9.84, 36.5], [3.17, 0.6, 34.84], [-0.83, 9.84, 33.97], [5.17, 1.76, 33.1], [-0.83, 9.84, 31.45], [5.18, 1.77, 30.58], [3.17, 0.62, 29.76], [5.19, 1.8, 28.08], [3.17, 0.58, 27.33], [-0.89, 9.8, 26.51], [5.17, 4.07, 45.01], [7.17, 2.91, 44.15], [7.17, 5.22, 43.27], [7.17, 2.92, 41.64], [7.17, 5.22, 40.77], [5.17, 4.07, 39.89], [7.17, 5.22, 38.24], [5.17, 4.07, 37.37], [7.17, 2.91, 36.5], [5.17, 4.07, 34.84], [7.17, 2.91, 33.97], [7.17, 5.22, 33.1], [7.17, 2.91, 31.45], [7.17, 5.21, 30.57], [5.16, 4.08, 29.66], [7.15, 5.19, 28.06], [5.17, 4.06, 27.11], [7.2, 2.88, 26.26]], "largest_force_eV_per_A": 0.036}, "run_times": ["structure search with the learned potential PET-MAD and D3 (210 atoms): 272 s on 16 vCPUs (AMD EPYC).", "r²SCAN+rVV10 potentials and edges of a bulk crystal in our DFT code, 2 runs (3 atoms): 4 to 8 s each on 16 vCPUs (AMD EPYC, Intel Xeon).", "HSE06 band edges of a bulk crystal in our DFT code, 2 runs (3 atoms): 5 to 9 s each on 16 vCPUs (AMD EPYC, Intel Xeon).", "r²SCAN+rVV10 relaxation of a slab in our DFT code, 3 runs (48 to 210 atoms): 27 to 1,330 s each on 16 vCPUs (AMD EPYC, Intel Xeon).", "r²SCAN+rVV10 single point of a slab in our DFT code, 3 runs (48 to 210 atoms): 13 to 267 s each on 16 vCPUs (AMD EPYC)."]}